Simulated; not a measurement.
{"material": "Fm-3m Rb₂O(100) on F-43m SiC(100)", "family": "junctions of semiconductors and insulators", "design": {"substrate": "SiC", "film": "Rb2O", "fit": 1}, "method": "One abrupt interface between two stoichiometric slabs in vacuum, at 0 K, with the film strained to the substrate. Indices are on the axes of each space group's standard setting. Each crystal was relaxed beforehand in r²SCAN+rVV10 in VASP. The learned potential PET-MAD ranked its faces and endings, and with D3 chose the arrangement, and but for magnetic metals and some other magnets set the film's thinning and inner displacements and each slab's far face, which DFT holds as they are. r²SCAN+rVV10 in our DFT code (PAW, 480 eV, dipole correction) relaxed up to 6 Å on each side of the interface, and the same atoms of each slab alone, for up to three pairs of endings. The values are those of the pair with the highest work of separation less the cost of its two cuts, which is the potential's less what the bare slabs gain in DFT. That pair's bare substrate is then looked up in a table, made once beforehand, of the slabs that this library's calculations relaxed for the same cut of that face. The lowest in the same cell and on the same k-mesh is taken, unless one on another mesh, or in a smaller cell that tiles this one, is clearly lower. Any with more paired anions is passed over. The table's slab is run as it stands, in this cell and on this k-mesh, and here it's 0.73 J/m² lower than the search's own. So the work of separation, the substrate's bare levels and the dipole are that slab's. The bare film is the search's own, and may not be its lowest. The film is then joined to that slab again, as it is wherever under 0.5 J/m² of work is left. On that build the new cell ends 0.52 J/m² below the first, so it's reported, and its positions from the learned potential are that placing's. The single points of both bare slabs are then that build's too, as are the bulk runs that line the slabs up. HSE06's edges are from an earlier build, and keep the places that they have there against the middle of r²SCAN+rVV10's gap. Band edges are those of the unstrained bulk crystals in HSE06, plus any spin–orbit shift, lined up by the atoms' potentials in each slab's middle, and followed to the interface along any field there. The spin–orbit shifts of Rb₂O are from r²SCAN in VASP.", "check_against_measurements": {"summary": "The valence offsets were compared with published measurements on 103 pairs, whatever face was measured, and the conduction offsets on 40, many of them derived from measured gaps. They were 0.91 and 0.93 eV off (root mean square). Half of the valence offsets were within 0.38 eV, but 19 missed by over 1 eV, and the worst by 3.9 eV. Sorted afterwards, those with a face that is said to be made neutral by a partly filled plane, or with a warning of a field, did no better than predicting no change, and those with a gap of over 6 eV were about 1.2 eV off. The work and the dipole are unchecked. About a fifth of the library was added after this comparison: most of its magnets, ordered alloys and semimetals, every crystal of over 24 atoms, and those with Pr, Nd or a noble gas.", "properties": {"valence offset": {"bar": "missed, with a mean error in a change of 0.92 eV, against a bar of 0.35 and 1.76 for predicting no change", "least_change_taken_as_resolved": "0.95 eV"}, "conduction offset": {"bar": "missed, with a mean error in a change of 0.70 eV, against a bar of 0.35 and 1.42 for predicting no change", "least_change_taken_as_resolved": "0.95 eV"}}}, "known_limit": "Our DFT code often warns that a k-mesh, which is shifted off Γ, lacks the crystal's symmetry. For 107 bulk crystals with that warning, the HSE06 gaps were within 0.1 eV of VASP's. Its effect on the slabs is untested.", "warnings": ["Nothing tests how far the two crystals would react in time, or whether this interface could be grown. Other faces, endings or oxygen contents can give very different values."], "caution": "Some of these results are doubtful; see the notes after them.", "substrate": {"formula": "SiC", "space_group": "F-43m", "lattice_lengths_A": [4.35, 4.35, 4.35], "face": "(100)", "cells_in_the_ending": 2, "outer_planes_before_relaxing": "C, Si₂ at 1.1 Å, C₂ at 2.2 Å", "on_the_relaxed_bare_face": "each element's outermost atom lies at a depth of 0.0 Å for C and 1.2 Å for Si", "hse06_gap_eV": 2.22, "r2scan_rvv10_gap_without_spin_orbit_coupling_eV": 1.69, "spin_orbit_coupling_included": false, "bare_ionisation_energy_eV": null, "bare_electron_affinity_eV": null}, "film": {"formula": "Rb2O", "space_group": "Fm-3m", "lattice_lengths_A": [6.706, 6.706, 6.706], "face": "(100)", "cells_in_the_ending": 1, "outer_planes_before_relaxing": "Rb, O at 1.7 Å (the cut goes through a plane of Rb₂, and leaves it partly filled, with Rb)", "on_the_relaxed_bare_face": "each element's outermost atom lies at a depth of 0.0 Å for Rb and 1.4 Å for O", "note": "The lattice lengths are the unstrained crystal's, and the bare levels the strained film's.", "hse06_gap_eV": 2.75, "r2scan_rvv10_gap_without_spin_orbit_coupling_eV": 1.77, "spin_orbit_coupling_included": true, "bare_ionisation_energy_eV": 1.98, "bare_electron_affinity_eV": -0.76}, "fit": "4 cells of Rb₂O(100) on 10 of SiC(100), with [011] along [02-1], in 94.6 Å² and 252 atoms; the film is strained by +2.6% and +2.6% in the plane and −0.5% along its normal", "values": {"valence_offset_eV": null, "conduction_offset_eV": null, "work_of_separation_J_per_m2": null, "shortest_distance_across_A": 2.95, "interface_dipole_eV": null, "alignment": null}, "standard_errors": {}, "definitions": {"valence_offset_eV": "The film's valence edge less the substrate's.", "conduction_offset_eV": "The film's conduction edge less the substrate's.", "work_of_separation_J_per_m2": "The energy to part the interface into two relaxed slabs, with the film still strained.", "shortest_distance_across_A": "The shortest distance between an atom of the substrate and one of the film.", "interface_dipole_eV": "How far joining raises the film's levels against the substrate's, from where a common vacuum level puts them."}, "search": ["SiC(100) is made neutral by a partly filled outer plane, and ends, before relaxing and in 2 cells of its face, in C, Si₂ at 1.1 Å, C₂ at 2.2 Å", "Rb₂O ends, before relaxing and in one cell of its face, in Rb, O at 1.7 Å (the cut goes through a plane of Rb₂, and leaves it partly filled, with Rb)"], "other_endings": null, "bonding": "shortest distance across 2.95 Å (Rb–C, the film's atom first); contacts within 1.17 times their covalent radii and 0.7 Å of both atoms' shortest: Rb–C 6.3 per nm² at 2.95–3.39 Å, Rb–Si 2.1 per nm² at 3.60–3.61 Å", "structure": {"cell_A": [[-3.076, 9.228, 0.0], [-9.228, -3.076, 0.0], [0.0, 0.0, 56.0]], "symbols": "C Si Si C C Si Si C C Si Si C C Si Si C C Si Si C C Si Si C C Si Si C C Si Si C C Si Si C C Si Si C C Si Si C C Si Si C C Si Si C C Si Si C C Si Si C C Si Si C C Si Si C C Si Si C C Si Si C C Si Si C C Si Si C C Si Si C C Si Si C C Si Si C C Si Si C C Si Si C C Si Si C C Si Si C C Si Si C C Si Si C C Si Si C C Si Si C C Si Si C C Si Si C C Si Si C C Si Si C C Si Si C C Si Si C C Si Si C C Si Si C C Si Si C C Si Si C C Si Si C C Si Si C C Si Si C Rb O Rb Rb O Rb Rb O Rb Rb O Rb Rb O Rb Rb O Rb Rb O Rb Rb O Rb Rb O Rb Rb O Rb Rb O Rb Rb O Rb Rb O Rb Rb O Rb Rb O Rb Rb O Rb Rb O Rb Rb O Rb Rb O Rb Rb O Rb Rb O Rb Rb O Rb Rb O Rb Rb O Rb", "substrate_atoms": 180, "positions_from_the_learned_potential_A": [[-7.69, 3.11, 7.13], [-8.97, 3.08, 8.29], [-6.42, 3.08, 8.29], [-6.15, 4.62, 9.34], [-6.16, 1.54, 9.34], [-7.69, 4.63, 10.44], [-7.69, 1.53, 10.44], [-7.69, 3.08, 11.51], [-4.61, 3.08, 11.52], [-9.23, 3.08, 12.61], [-6.15, 3.08, 12.61], [-6.15, 4.61, 13.69], [-6.15, 1.54, 13.69], [-7.69, 4.61, 14.77], [-7.69, 1.54, 14.77], [-7.69, 3.08, 15.86], [-4.61, 3.08, 15.86], [-9.23, 3.08, 16.95], [-6.15, 3.08, 16.95], [-6.15, 4.61, 18.04], [-6.15, 1.54, 18.04], [-7.69, 4.61, 19.13], [-7.69, 1.54, 19.13], [-7.69, 3.08, 20.21], [-4.61, 3.08, 20.21], [-9.23, 3.08, 21.31], [-6.15, 3.08, 21.3], [-6.14, 4.62, 22.41], [-6.16, 1.54, 22.37], [-7.66, 4.62, 23.5], [-7.69, 1.55, 23.46], [-7.67, 3.09, 24.56], [-4.59, 3.05, 24.58], [-6.15, 0.29, 25.58], [-6.14, 2.76, 25.58], [-6.33, 1.53, 26.76], [-10.77, 6.19, 7.13], [-12.04, 6.16, 8.29], [-9.5, 6.16, 8.29], [-6.15, -1.54, 9.34], [-9.23, 4.62, 9.34], [-7.69, -1.52, 10.44], [-10.77, 4.61, 10.44], [-10.77, 6.15, 11.51], [-7.69, 6.15, 11.52], [-9.23, -3.08, 12.61], [-9.23, 6.15, 12.61], [-6.15, -1.54, 13.69], [-9.23, 4.61, 13.69], [-7.69, -1.54, 14.77], [-10.77, 4.61, 14.77], [-10.77, 6.15, 15.86], [-7.69, 6.15, 15.86], [-0.0, 0.0, 16.95], [-9.23, 6.15, 16.95], [-6.15, -1.54, 18.04], [-9.23, 4.61, 18.04], [-7.69, -1.54, 19.13], [-10.77, 4.61, 19.13], [-10.77, 6.15, 20.21], [-7.69, 6.15, 20.21], [-9.23, -3.07, 21.3], [-9.23, 6.16, 21.31], [-6.17, -1.54, 22.41], [-9.21, 4.63, 22.41], [-7.71, -1.54, 23.51], [-10.76, 4.61, 23.48], [-10.78, 6.19, 24.61], [-7.69, 6.16, 24.64], [-9.24, 3.01, 25.64], [-9.26, 5.78, 25.61], [-9.59, 4.43, 26.65], [-1.54, 3.11, 7.13], [-2.81, 3.08, 8.29], [-9.5, 0.0, 8.29], [-9.23, 1.54, 9.34], [-9.23, -1.54, 9.34], [-10.77, 1.55, 10.44], [-1.54, 1.53, 10.44], [-1.54, 3.08, 11.51], [-7.69, 0.0, 11.52], [-3.08, 3.08, 12.61], [-9.23, 0.0, 12.61], [-9.23, 1.54, 13.69], [-9.23, -1.54, 13.69], [-1.54, 4.61, 14.77], [-1.54, 1.54, 14.77], [-1.54, 3.08, 15.86], [-7.69, 0.0, 15.86], [-3.08, 3.08, 16.95], [-9.23, -0.0, 16.95], [-9.23, 1.54, 18.04], [-9.23, -1.54, 18.04], [-1.54, 4.61, 19.13], [-1.54, 1.54, 19.13], [-1.54, 3.08, 20.21], [-7.69, 0.0, 20.21], [-3.08, 3.07, 21.3], [-9.22, 0.0, 21.3], [-9.24, 1.53, 22.4], [-9.21, -1.53, 22.37], [-1.59, 4.6, 23.48], [-1.49, 1.55, 23.46], [-1.53, 3.04, 24.6], [-7.71, -0.01, 24.59], [-3.15, 8.78, 25.57], [-9.23, 0.51, 25.57], [-3.07, 4.0, 26.92], [-4.62, 6.19, 7.13], [-5.89, 6.16, 8.29], [-3.34, 6.16, 8.29], [-3.07, 7.69, 9.34], [-3.08, 4.62, 9.34], [-4.61, 7.7, 10.44], [-4.61, 4.61, 10.44], [-4.62, 6.15, 11.51], [-10.77, 3.08, 11.52], [-6.15, 6.15, 12.61], [-3.08, 6.15, 12.61], [-3.08, 7.69, 13.69], [-3.08, 4.61, 13.69], [-4.61, 7.69, 14.77], [-4.61, 4.61, 14.77], [-4.61, 6.15, 15.86], [-10.77, 3.08, 15.86], [-6.15, 6.15, 16.95], [-3.08, 6.15, 16.95], [-3.08, 7.69, 18.04], [-3.08, 4.61, 18.04], [-4.61, 7.69, 19.13], [-4.61, 4.61, 19.13], [-4.61, 6.15, 20.21], [-10.77, 3.08, 20.21], [-6.15, 6.15, 21.31], [-3.08, 6.15, 21.3], [-3.07, 7.69, 22.38], [-3.1, 4.6, 22.38], [-4.63, 7.71, 23.46], [-4.6, 4.6, 23.52], [-4.62, 6.14, 24.58], [-10.78, 3.05, 24.52], [-3.07, 2.65, 25.68], [-3.05, 6.48, 25.6], [-3.08, 5.23, 26.92], [-4.62, 0.04, 7.13], [-5.89, 0.0, 8.29], [-3.34, 0.0, 8.29], [-3.07, 1.54, 9.34], [-6.16, 7.69, 9.34], [-4.61, 1.55, 10.44], [-7.69, 7.68, 10.44], [-4.62, 0.0, 11.51], [-1.54, 0.0, 11.52], [-6.15, 0.0, 12.61], [-3.08, 0.0, 12.61], [-3.08, 1.54, 13.69], [-6.15, 7.69, 13.69], [-4.61, 1.54, 14.77], [-4.61, -1.54, 14.77], [-4.61, 0.0, 15.86], [-1.54, -0.0, 15.86], [-6.15, 0.0, 16.95], [-3.08, -0.0, 16.95], [-3.08, 1.54, 18.04], [-6.15, 7.69, 18.04], [-4.61, 1.54, 19.13], [-4.61, -1.54, 19.13], [-4.61, 0.0, 20.21], [-1.54, -0.0, 20.21], [-6.15, -0.01, 21.3], [-3.08, -0.0, 21.3], [-3.06, 1.54, 22.38], [-6.17, 7.68, 22.39], [-4.62, 1.54, 23.44], [-4.64, -1.53, 23.5], [-4.62, 0.01, 24.54], [-1.54, 0.04, 24.49], [-6.1, 6.57, 25.58], [-3.05, 0.18, 25.64], [-5.89, 7.93, 26.65], [-2.5, 4.8, 48.87], [-9.41, 2.47, 47.4], [-8.65, 0.16, 46.06], [-2.5, 4.78, 45.59], [-1.73, 2.47, 44.06], [-2.5, 4.78, 42.43], [-8.65, 0.17, 42.43], [-9.42, 2.48, 40.76], [-8.65, 0.17, 39.09], [-2.5, 4.78, 39.09], [-1.73, 2.48, 37.42], [-2.5, 4.78, 35.75], [-8.65, 0.17, 35.75], [-9.41, 2.48, 34.09], [-8.6, 0.19, 32.6], [-2.49, 4.76, 32.14], [-2.04, 2.38, 30.74], [-9.07, -0.01, 29.38], [-7.11, 3.26, 48.87], [-4.8, 4.01, 47.4], [-4.04, 1.7, 46.06], [-7.11, 3.24, 45.59], [-6.34, 0.93, 44.06], [-7.11, 3.25, 42.43], [-4.03, 1.71, 42.43], [-4.8, 4.01, 40.76], [-4.03, 1.71, 39.09], [-7.11, 3.25, 39.09], [-6.34, 0.94, 37.42], [-7.11, 3.25, 35.75], [-4.03, 1.71, 35.75], [-4.8, 4.02, 34.09], [-4.07, 1.69, 32.59], [-7.09, 3.29, 32.15], [-6.59, 0.86, 30.8], [-4.44, 1.63, 29.36], [-0.96, 0.18, 48.87], [-7.88, -2.14, 47.4], [-10.19, 4.78, 46.06], [-0.96, 0.16, 45.59], [-3.26, 7.09, 44.06], [-0.96, 0.17, 42.43], [-10.19, 4.78, 42.43], [-7.88, -2.14, 40.76], [-10.19, 4.78, 39.09], [-0.96, 0.17, 39.09], [-3.27, 7.09, 37.42], [-0.96, 0.17, 35.75], [-10.19, 4.78, 35.75], [-7.88, -2.13, 34.09], [-10.21, 4.78, 32.6], [-0.97, 0.2, 32.16], [-2.99, 7.19, 30.8], [-9.72, 4.9, 29.38], [-5.57, -1.36, 48.87], [-3.26, -0.6, 47.4], [-5.57, 6.32, 46.06], [-5.57, -1.37, 45.59], [-7.88, 5.55, 44.06], [-5.57, -1.37, 42.43], [-5.57, 6.32, 42.43], [-3.27, -0.6, 40.76], [-5.57, 6.32, 39.09], [-5.57, -1.37, 39.09], [-7.88, 5.55, 37.42], [-5.57, -1.37, 35.75], [-5.57, 6.32, 35.75], [-3.26, -0.6, 34.09], [-5.51, 6.34, 32.59], [-5.54, -1.39, 32.14], [-7.54, 5.67, 30.73], [-5.17, 6.51, 29.36]], "relaxed_positions_A": [[-7.69, 3.11, 7.13], [-8.97, 3.08, 8.29], [-6.42, 3.08, 8.29], [-6.15, 4.62, 9.34], [-6.16, 1.54, 9.34], [-7.69, 4.63, 10.44], [-7.69, 1.53, 10.44], [-7.69, 3.08, 11.51], [-4.61, 3.08, 11.52], [-9.23, 3.08, 12.61], [-6.15, 3.08, 12.61], [-6.15, 4.61, 13.69], [-6.15, 1.54, 13.69], [-7.69, 4.61, 14.77], [-7.69, 1.54, 14.77], [-7.69, 3.08, 15.86], [-4.61, 3.08, 15.86], [-9.23, 3.08, 16.95], [-6.15, 3.08, 16.95], [-6.15, 4.61, 18.04], [-6.15, 1.54, 18.04], [-7.69, 4.61, 19.13], [-7.69, 1.54, 19.13], [-7.69, 3.08, 20.21], [-4.61, 3.08, 20.21], [-9.23, 3.07, 21.31], [-6.15, 3.08, 21.3], [-6.13, 4.62, 22.41], [-6.17, 1.54, 22.35], [-7.66, 4.6, 23.48], [-7.7, 1.51, 23.45], [-7.68, 3.04, 24.53], [-4.62, 3.07, 24.6], [-6.11, 0.28, 25.56], [-6.18, 2.77, 25.59], [-6.07, 1.52, 26.77], [-10.77, 6.19, 7.13], [-12.04, 6.16, 8.29], [-9.5, 6.16, 8.29], [-6.15, -1.54, 9.34], [-9.23, 4.62, 9.34], [-7.69, -1.52, 10.44], [-10.77, 4.61, 10.44], [-10.77, 6.15, 11.51], [-7.69, 6.15, 11.52], [-9.23, -3.08, 12.61], [-9.23, 6.15, 12.61], [-6.15, -1.54, 13.69], [-9.23, 4.61, 13.69], [-7.69, -1.54, 14.77], [-10.77, 4.61, 14.77], [-10.77, 6.15, 15.86], [-7.69, 6.15, 15.86], [0.0, 0.0, 16.95], [-9.23, 6.15, 16.95], [-6.15, -1.54, 18.04], [-9.23, 4.61, 18.04], [-7.69, -1.54, 19.13], [-10.77, 4.61, 19.13], [-10.77, 6.15, 20.21], [-7.69, 6.15, 20.21], [-9.22, -3.08, 21.3], [-9.23, 6.15, 21.3], [-6.17, -1.55, 22.38], [-9.21, 4.61, 22.39], [-7.68, -1.56, 23.51], [-10.75, 4.6, 23.47], [-10.73, 6.14, 24.59], [-7.68, 6.17, 24.58], [-9.22, 3.04, 25.66], [-9.19, 5.74, 25.6], [-8.99, 4.44, 26.73], [-1.54, 3.11, 7.13], [-2.81, 3.08, 8.29], [-9.5, 0.0, 8.29], [-9.23, 1.54, 9.34], [-9.23, -1.54, 9.34], [-10.77, 1.55, 10.44], [-1.54, 1.53, 10.44], [-1.54, 3.08, 11.51], [-7.69, 0.0, 11.52], [-3.08, 3.08, 12.61], [-9.23, 0.0, 12.61], [-9.23, 1.54, 13.69], [-9.23, -1.54, 13.69], [-1.54, 4.61, 14.77], [-1.54, 1.54, 14.77], [-1.54, 3.08, 15.86], [-7.69, 0.0, 15.86], [-3.08, 3.08, 16.95], [-9.23, 0.0, 16.95], [-9.23, 1.54, 18.04], [-9.23, -1.54, 18.04], [-1.54, 4.61, 19.13], [-1.54, 1.54, 19.13], [-1.54, 3.08, 20.21], [-7.69, 0.0, 20.21], [-3.08, 3.09, 21.31], [-9.23, -0.01, 21.31], [-9.26, 1.52, 22.4], [-9.2, -1.54, 22.39], [-1.58, 4.6, 23.52], [-1.5, 1.54, 23.48], [-1.55, 3.04, 24.6], [-7.69, -0.03, 24.59], [-3.09, 9.02, 25.67], [-9.24, 0.24, 25.68], [-3.1, 4.01, 26.91], [-4.62, 6.19, 7.13], [-5.89, 6.16, 8.29], [-3.34, 6.16, 8.29], [-3.07, 7.69, 9.34], [-3.08, 4.62, 9.34], [-4.61, 7.7, 10.44], [-4.61, 4.61, 10.44], [-4.62, 6.15, 11.51], [-10.77, 3.08, 11.52], [-6.15, 6.15, 12.61], [-3.08, 6.15, 12.61], [-3.08, 7.69, 13.69], [-3.08, 4.61, 13.69], [-4.61, 7.69, 14.77], [-4.61, 4.61, 14.77], [-4.61, 6.15, 15.86], [-10.77, 3.08, 15.86], [-6.15, 6.15, 16.95], [-3.08, 6.15, 16.95], [-3.08, 7.69, 18.04], [-3.08, 4.61, 18.04], [-4.61, 7.69, 19.13], [-4.61, 4.61, 19.13], [-4.61, 6.15, 20.21], [-10.77, 3.08, 20.21], [-6.15, 6.15, 21.3], [-3.08, 6.15, 21.31], [-3.07, 7.69, 22.39], [-3.1, 4.62, 22.41], [-4.63, 7.73, 23.46], [-4.61, 4.64, 23.55], [-4.65, 6.2, 24.62], [-10.79, 3.07, 24.58], [-3.09, 2.63, 25.67], [-3.08, 6.56, 25.64], [-3.08, 5.25, 26.95], [-4.62, 0.04, 7.13], [-5.89, 0.0, 8.29], [-3.34, 0.0, 8.29], [-3.07, 1.54, 9.34], [-6.16, 7.69, 9.34], [-4.61, 1.55, 10.44], [-7.69, 7.68, 10.44], [-4.62, 0.0, 11.51], [-1.54, 0.0, 11.52], [-6.15, 0.0, 12.61], [-3.08, 0.0, 12.61], [-3.08, 1.54, 13.69], [-6.15, 7.69, 13.69], [-4.61, 1.54, 14.77], [-4.61, -1.54, 14.77], [-4.61, 0.0, 15.86], [-1.54, 0.0, 15.86], [-6.15, 0.0, 16.95], [-3.08, 0.0, 16.95], [-3.08, 1.54, 18.04], [-6.15, 7.69, 18.04], [-4.61, 1.54, 19.13], [-4.61, -1.54, 19.13], [-4.61, 0.0, 20.21], [-1.54, 0.0, 20.21], [-6.15, -0.01, 21.29], [-3.08, 0.0, 21.3], [-3.06, 1.55, 22.38], [-6.16, 7.69, 22.37], [-4.63, 1.55, 23.43], [-4.63, -1.52, 23.46], [-4.62, 0.01, 24.5], [-1.53, 0.02, 24.53], [-6.2, 6.64, 25.61], [-3.08, 0.12, 25.64], [-6.24, 7.93, 26.77], [-2.32, 5.02, 48.78], [-9.23, 2.69, 47.31], [-8.47, 0.38, 45.98], [-2.32, 5.0, 45.5], [-1.55, 2.69, 43.98], [-2.32, 5.0, 42.34], [-8.47, 0.39, 42.34], [-9.24, 2.7, 40.67], [-8.47, 0.39, 39.01], [-2.32, 5.0, 39.01], [-1.55, 2.7, 37.34], [-2.32, 5.0, 35.67], [-8.47, 0.39, 35.67], [-9.22, 2.71, 34.12], [-8.37, 0.43, 32.44], [-2.27, 5.06, 32.13], [-1.43, 2.77, 31.16], [-8.19, 1.19, 29.0], [-6.93, 3.48, 48.78], [-4.62, 4.23, 47.31], [-3.85, 1.92, 45.98], [-6.93, 3.46, 45.5], [-6.16, 1.15, 43.98], [-6.93, 3.47, 42.34], [-3.85, 1.93, 42.34], [-4.62, 4.24, 40.67], [-3.85, 1.93, 39.01], [-6.93, 3.47, 39.01], [-6.16, 1.16, 37.34], [-6.93, 3.47, 35.67], [-3.85, 1.93, 35.67], [-4.62, 4.27, 34.09], [-3.78, 2.0, 32.38], [-6.86, 3.51, 32.14], [-6.1, 1.18, 30.93], [-4.04, 1.15, 28.95], [-0.78, 0.4, 48.78], [-7.69, -1.92, 47.31], [-10.01, 5.0, 45.98], [-0.78, 0.38, 45.5], [-3.08, 7.31, 43.98], [-0.78, 0.39, 42.34], [-10.01, 5.0, 42.34], [-7.7, -1.92, 40.67], [-10.01, 5.0, 39.01], [-0.78, 0.39, 39.01], [-3.08, 7.31, 37.34], [-0.78, 0.39, 35.67], [-10.01, 5.0, 35.67], [-7.68, -1.9, 34.13], [-9.99, 5.0, 32.53], [-0.71, 0.46, 32.18], [-3.02, 7.41, 30.99], [-10.03, 5.51, 29.27], [-5.39, -1.14, 48.78], [-3.08, -0.38, 47.31], [-5.39, 6.54, 45.98], [-5.39, -1.15, 45.5], [-7.7, 5.77, 43.98], [-5.39, -1.15, 42.34], [-5.39, 6.54, 42.34], [-3.08, -0.38, 40.67], [-5.39, 6.54, 39.01], [-5.39, -1.15, 39.01], [-7.7, 5.77, 37.34], [-5.39, -1.15, 35.67], [-5.39, 6.54, 35.67], [-3.08, -0.36, 34.1], [-5.39, 6.6, 32.46], [-5.37, -1.09, 32.23], [-7.75, 5.82, 31.14], [-4.92, 6.59, 29.12]], "largest_force_eV_per_A": 0.099}, "notes_on_the_results": {"warnings": ["The slab of SiC carries a field. The values are less sure for that.", "Alone, the slab of SiC has states deep in its gap, as a face that isn't fully reconstructed does. Its bare levels, the dipole and the work may therefore be far from a real surface's, and so may the line-up where the crystals hardly bond.", "Alone, the slab of Rb₂O has states deep in its gap, as a face that isn't fully reconstructed does. Its bare levels, the dipole and the work may therefore be far from a real surface's, and so may the line-up where the crystals hardly bond.", "The joined cell has next to no gap in r²SCAN, so the offsets depend on how the states there are filled.", "The joined cell has rearranged, moving an atom of C in SiC by 3.0 Å, and another search could end elsewhere.", "Alone, the slab of SiC has rearranged, moving an atom of C by 3.0 Å. Its bare levels are that slab's, and the work is measured against it.", "The comparison with measurements had each search's own bare slabs and joined cell, so it doesn't test a work that is found this way."], "why_null": "Values of valence_offset_eV, conduction_offset_eV, interface_dipole_eV, alignment, other_endings, bare_ionisation_energy_eV, bare_electron_affinity_eV and work_of_separation_J_per_m2 that aren't known to be sound are left out."}, "run_times": ["structure search with the learned potential PET-MAD and D3 (252 atoms): 950 s on 16 vCPUs (AMD EPYC).", "r²SCAN+rVV10 potentials and edges of a bulk crystal in our DFT code, 2 runs (2 to 3 atoms): 6 to 9 s each on 16 vCPUs (Intel Xeon).", "HSE06 band edges of a bulk crystal in our DFT code, 2 runs (2 to 3 atoms): 5 to 8 s each on 16 vCPUs (AMD EPYC, Intel Xeon).", "r²SCAN+rVV10 relaxation of a slab in our DFT code, 3 runs (180 to 252 atoms): 305 to 525 s each on 16 vCPUs (AMD EPYC).", "r²SCAN+rVV10 single point of a slab in our DFT code, 3 runs (180 to 252 atoms): 37 to 236 s each on 16 vCPUs (AMD EPYC).", "r²SCAN+rVV10 relaxation of a slab in our DFT code, 4 runs (72 to 252 atoms): 348 to 4,298 s each on 16 vCPUs (AMD EPYC).", "r²SCAN+rVV10 single point of a slab in our DFT code, 2 runs (72 to 252 atoms): 134 to 723 s each on 16 vCPUs (AMD EPYC).", "r²SCAN+rVV10 single point of the table's slab in our DFT code (180 atoms): 144 s on 16 vCPUs (Intel Xeon).", "r²SCAN+rVV10 single point of a slab in our DFT code, 2 runs (252 atoms): 135 to 318 s each on 16 vCPUs (AMD EPYC, Intel Xeon).", "r²SCAN+rVV10 single point of a slab in our DFT code, 2 runs (72 to 180 atoms): 90 to 162 s each on 8 vCPUs (Intel Xeon).", "potentials and band edges of a bulk crystal in our DFT code, in r²SCAN+rVV10, 2 runs (2 to 3 atoms): 2 to 5 s each on 16 vCPUs (AMD EPYC, Intel Xeon).", "search of a film's placings with the learned potential PET-MAD and D3 (252 atoms): 102 s on 16 vCPUs (AMD EPYC).", "r²SCAN+rVV10 relaxation of a slab in our DFT code (252 atoms): 636 s on 32 vCPUs (AMD EPYC).", "HSE06 band edges of SiC, at listed points and over the zone, in our DFT code (2 atoms): 7 s on 16 vCPUs (Intel Xeon).", "HSE06 band edges of Rb₂O, at listed points and over the zone, in our DFT code (3 atoms): 11 s on 16 vCPUs (AMD EPYC)."]}